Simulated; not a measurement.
{"reaction": "Al(CH3CH(CH3)O)(CH3)2 + Si(NH2)4 → Al(NHSi(NH2)3)(CH3)2 + CH3CH(CH3)OH", "site": "Si(NH2)4 stands for an amino group. The surface is silicon nitride.", "what": "Exchange. It breaks Al–O and H–N, and makes Al–N and H–O.", "abbreviations": {"CH3CH(CH3)O": "isopropoxide"}, "about": "In area-selective deposition, unwanted growth often starts at a few sites or flaws of the surface that should stay bare. This is one first reaction at such a site, of a precursor, a fragment of one, an inhibitor, a co-reactant or a by-product. The second reactant is a small molecule that stands for one site of a surface, and its other groups only cap the bonds that would go on into the solid. It's free in the gas, so it lacks the solid's stiffness, crowding and neighbouring sites, and a cap that bends round and binds can set a value or a trend. Each molecule is taken as a monomer, though some dimerise, as many of Al's do. The entropies and rates are those of two free molecules, so they don't give a chance of sticking to a surface. The reaction was listed by rule, so the same pair may react faster in another way, and its molecules may never have been made. A complex may be held by a cap, and needn't be the lowest. Formulas show which atoms were joined at the start, and no multiple bonds.", "method": {"program": "PySCF 2.15.1, in Gaussian basis sets with density fitting. Elements beyond Kr have scalar-relativistic core potentials, and lighter ones no relativity.", "search": "The learned potential OrbMol-v2 searched each molecule's shapes, conformers and spins. It sought the path from random guesses with the bonds half made, and by drawing the free molecules together, and followed each saddle down on both sides. Isomers of one complex are taken to interconvert freely.", "structures": "The lowest few forms of each molecule and the lowest path's saddles were relaxed in ωB97X-D3(BJ), in def2-TZVP with def2-SVP on C and H. So were that path's intermediates, and the reactants' complex and the deepest one where the potential binds them by over 34 kJ/mol, in one whole spin. That functional also gave the harmonic vibrations (by finite differences), the dipoles, the Mayer bond orders and the Hirshfeld charges, whose free atoms are spherical, spin-restricted Hartree–Fock ones.", "energies": "Single points on those structures in def2-TZVPD, with no counterpoise correction. ωB97M-V is the main method, and each molecule has the spin that is lowest in it. Open shells are unrestricted, and so is a singlet saddle, pair's complex or molecule with a partly filled d shell, where ωB97X-D3(BJ) finds that lower. Those states were tested for stability only in that functional, from which the others start. The d⁰ molecules of Cr, Ru and Os were tested too, unless a doubt says otherwise, but are taken as open shells only where all four functionals prefer that by 8 kJ/mol or more, since exact exchange favours it. Other singlet molecules are restricted and untested. r²SCAN has no exact exchange, and usually puts barriers too low. Spin–orbit coupling is left out, but for the levels of free O, OH and halogen atoms, which are from separate first-order PBE0 runs in our DFT code.", "CCSD(T)": "On restricted Hartree–Fock orbitals with a frozen core, in def2-TZVPP, plus MP2's change on going to def2-QZVPP. It isn't extrapolated to a complete basis. Transition metals' outer s and p shells, and the d shells of Ga to Br and In to I, are correlated in these valence bases with no counterpoise correction, which overbinds their saddles and complexes (by up to 26 kJ/mol, or 39%, in a few tests in MP2).", "thermal_terms": "Ideal gases at 1 bar, of rigid rotors with unscaled harmonic vibrations, each in one conformer. The entropy of modes under about 100 cm⁻¹ is damped by Grimme's formula. All the methods share these terms.", "rates": "Transition-state theory from the free reactants over each saddle, with Eckart's tunnelling. That is in series with their meeting, as hard spheres 5 Å across, and with the products' parting, by detailed balance with such a meeting (or for a single product, with its falling apart at kT/h). They're forward rates, in the limit of high pressure, with any complex in a steady state. An error of 10 kJ/mol changes one eightfold at 300 °C. The shared entropies' error can be tenfold too, and isn't in the spread."}, "known_errors": ["Against measurements on small molecules, ωB97M-V missed three of our five marks. Its reaction enthalpies are off by 7 kJ/mol on average (8%) in 27 cases with no transition metal, which passed, and by 20 (24%) in 14 with one, which missed. Its 16 rates of abstraction are off threefold on average, which passed. Its 12 other rates are off twentyfold, and their changes between like cases by 106%, which missed. The worst are its only two of transition metals: Ti(NMe2)4 with NH3 is ten million times too slow, for no known reason, and Fe(CO)4 with H2, which changes spin, 20,000 times too fast. Its 20 activation energies are off by 7 kJ/mol (42%), which missed. In that order CCSD(T), which lacks that Ti case, is off by 6%, 16%, elevenfold, eightfold and 21%. Four more cases have no calculated rate. Nearly all the rates are of silanes and germanes, and none is of Mo, W, Ru, Rh or Ir, nor of an exchange between centres, a silylation, an addition to an oxo or a transfer of O.", "In 47 random cases with a rate, most of them small, a separate search from other random starts gave one over ten times higher in 1 (2%), by 300,000 times, and over ten times lower in 2.", "DFT refines only the potential's lowest saddle for a stage, unless that fails. ", "No site's model was checked against a measurement on a surface. So a small difference between two sites may be chance."], "molecules": {"Al(CH3CH(CH3)O)(CH3)2": {"spin": "singlet", "reacting_bonds": ["Al–O 1.70 Å, order 1.14"], "charges_e": ["Al +0.61"], "dipole_D": 0.99, "symmetry_number": 1}, "Si(NH2)4": {"spin": "singlet", "reacting_bonds": ["H–N 1.01 Å, order 0.95"], "dipole_D": 0.01, "symmetry_number": 4}, "Al(NHSi(NH2)3)(CH3)2": {"spin": "singlet", "reacting_bonds": ["Al–N 1.86 Å, order 0.82"], "charges_e": ["Al +0.47"], "dipole_D": 3.9, "symmetry_number": 1}, "CH3CH(CH3)OH": {"spin": "singlet", "reacting_bonds": ["H–O 0.96 Å, order 0.98"], "dipole_D": 1.7, "symmetry_number": 1}}, "reaction_enthalpy_at_298_K_kJ_mol": {"ωB97M-V": -11.1, "PW6B95-D3(BJ)": -16.3, "PBE0-D3(BJ)": -18.5, "r²SCAN-D4": -12.5, "CCSD(T)": -12.6, "range": "7.4 kJ/mol, 52% of their mean size", "signs": "agree"}, "of_which_zero_point_kJ_mol": 2.2, "reaction_entropy_at_298_K_J_mol_K": -8.3, "ωB97M-V_reaction_free_energy_at_1_bar_kJ_mol": {"100 °C": -8.5, "200 °C": -8.5, "300 °C": -8.6, "400 °C": -8.7}, "paths": [{"whole_spin": "singlet", "tries": 224, "path": "The lowest found. A lower one may exist.", "stages": [{"saddle_between": "the reactants' complex and the products' complex, by descents on the potential, whose saddle is like this one", "imaginary_mode_cm-1": "1119i", "enthalpy_over_the_free_reactants_at_298_K_kJ_mol": {"ωB97M-V": -31.5, "PW6B95-D3(BJ)": -30.4, "PBE0-D3(BJ)": -42.8, "r²SCAN-D4": -43.6, "range": "13.2 kJ/mol, 36% of their mean size", "signs": "agree"}, "of_which_zero_point_kJ_mol": -2.3, "entropy_at_298_K_J_mol_K": -200.5, "parting": ["Al–O 1.89 Å, order 0.64", "H–N 1.38 Å, order 0.35"], "forming": ["Al–N 1.93 Å, order 0.73", "H–O 1.18 Å, order 0.51"], "charge_on_the_first_reactants_atoms_e": -0.03, "structure_Å": "Al 0.00 0.00 0.00; C -1.22 1.25 0.91; H -2.28 0.97 0.87; H -0.95 1.38 1.98; H -1.14 2.25 0.46; C 1.62 0.69 -0.85; H 2.21 -0.10 -1.34; H 1.38 1.44 -1.62; H 2.29 1.19 -0.12; C -2.74 -0.11 -2.27; H -2.46 0.86 -1.83; H -2.23 -0.20 -3.24; H -3.83 -0.11 -2.45; C -2.34 -1.26 -1.36; H -2.84 -1.14 -0.38; C -2.69 -2.62 -1.93; H -2.38 -3.42 -1.24; H -3.78 -2.71 -2.09; H -2.18 -2.77 -2.89; O -0.92 -1.19 -1.15; N -1.99 -1.71 2.30; H -2.11 -0.71 2.19; H -2.64 -2.07 2.98; Si -0.40 -2.38 2.28; N 0.31 -1.71 0.85; H 1.26 -2.04 0.72; H -0.47 -1.85 -0.28; N 0.73 -2.09 3.54; H 1.25 -1.23 3.56; H 0.56 -2.43 4.47; N -0.68 -4.06 2.37; H 0.08 -4.70 2.56; H -1.41 -4.50 1.82"}], "lowest_complexes_found": [{"what": "the reactants' complex", "enthalpy_over_the_free_reactants_at_298_K_kJ_mol": {"ωB97M-V": -116.4, "PW6B95-D3(BJ)": -115.1, "PBE0-D3(BJ)": -120.4, "r²SCAN-D4": -119.7, "range": "5.3 kJ/mol, 4% of their mean size", "signs": "agree"}, "entropy_at_298_K_J_mol_K": -203.0, "parting": ["Al–O 1.75 Å, order 0.93", "H–N 1.02 Å, order 0.91"], "forming": ["Al–N 3.43 Å, order 0.02", "H–O 2.00 Å, order 0.06"], "other_bonds_between_the_two": ["Al–N 2.05 Å, order 0.55"], "charge_on_the_first_reactants_atoms_e": -0.25}]}], "rates": {"°C": [100, 200, 300, 400], "log10_rate_constant_cm3_per_molecule_and_s": {"ωB97M-V": [-12.5, -13.3, -13.8, -14.1], "PW6B95-D3(BJ)": [-12.7, -13.4, -13.9, -14.2], "PBE0-D3(BJ)": [-10.9, -12.0, -12.7, -13.2], "r²SCAN-D4": [-10.8, -12.0, -12.7, -13.1], "range": [1.9, 1.4, 1.2, 1.1]}, "ωB97M-V_log10_chance_per_collision": [-3.0, -3.8, -4.3, -4.7], "ωB97M-V_limited_at_300_°C_by": "a saddle", "ωB97M-V_tunnelling_factor_at_the_highest_saddle": [1.0, 1.0, 1.0, 1.0]}, "doubts": ["Some of these results are doubtful; see the notes after them."], "notes_on_the_results": {"doubts": ["In the product the new group has bent back and binds the metal again (Al–N 2.04 Å, order 0.54), which lowers its enthalpy and entropy. A surface may not allow that, unless it's by a neighbouring group of the site itself.", "Its highest saddle lies below the free reactants in electronic energy, where transition-state theory overstates the rate. No barrier was sought on the way into the complex before it."]}, "run_times": ["search over shapes, conformers and spins, with the learned potential OrbMol-v2, 4 runs (12 to 21 atoms): 19 to 102 s each on 4 vCPUs (AMD EPYC).", "ωB97X-D3(BJ) relaxations and vibrations, and single points in four functionals, in PySCF, 3 runs (13 to 21 atoms): 249 to 1,529 s each on 8 vCPUs (AMD EPYC).", "ωB97X-D3(BJ) relaxations and vibrations, and single points in four functionals, in PySCF (12 atoms): 201 s on 4 vCPUs (AMD EPYC).", "search for a reaction's path, with the learned potential OrbMol-v2, 2 runs (33 atoms): 1,166 to 1,364 s each on 16 vCPUs (AMD EPYC, Intel Xeon).", "ωB97X-D3(BJ) saddle search and vibrations, and single points in four functionals, in PySCF (33 atoms): 4,801 s on 16 vCPUs (Intel Xeon).", "ωB97X-D3(BJ) relaxation of a complex, its vibrations, and single points in four functionals, in PySCF (33 atoms): 3,137 s on 16 vCPUs (AMD EPYC).", "CCSD(T) in a triple-zeta basis, and MP2 in that and a quadruple-zeta one, in PySCF (20 atoms): 2,099 s on 16 vCPUs (Intel Xeon).", "CCSD(T) in a triple-zeta basis, and MP2 in that and a quadruple-zeta one, in PySCF, 2 runs (12 to 13 atoms): 253 to 657 s each on 8 vCPUs (AMD EPYC, Intel Xeon).", "CCSD(T) in a triple-zeta basis, and MP2 in that and a quadruple-zeta one, in PySCF (21 atoms): 3,274 s on 32 vCPUs (AMD EPYC)."]}